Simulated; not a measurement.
{"formula": "Sr5In2Ge", "space_group": "I4/mcm", "property": "magnetic ground state among collinear orders", "method": {"name": "r²SCAN", "program": "dft", "known_error": "On metals with no moment on V to Ni or in an f shell in our tests, it told rightly whether a magnet has a net moment or is an antiferromagnet in 4 of 7, gave moments to 7 of 18 that have no magnetic order, and made weak magnets' moments several times too large. Its competing phases and elements may have used any of our builds. Put on one zero, their energies agreed within 0.13 meV per atom in nine of ten, but about one magnetic run in fifty ended in another state."}, "notes": ["The moments are spins alone, and a site's is that within a sphere whose radius is about 0.4 of its atom's shortest bond.", "A label such as Sr1 counts that element's sites, in the structure's order.", "The polarisation is averaged over about 0.1 eV."], "caution": "Some of these results are doubtful; see the notes after them.", "values": {"magnetic_order": "ferromagnetic", "kind_of_order_is_decided_in_this_method": false, "net_moment_μB_per_formula_unit": 1.64, "magnetisation_T": 0.064, "site_moments_μB": {"Sr1": 0.04, "Sr2": 0.08, "In": 0.06}, "spin_polarisation_at_fermi_level_percent": 12, "list_of_orders": [{"order": "parallel spins", "energy_meV_per_magnetic_atom": 0}, {"order": "no moments", "energy_meV_per_magnetic_atom": 11.7}]}, "structure": {"cell": {"a": 8.497, "c": 16.46}, "sites": [["Sr", "4c", 0, 0, 0], ["Sr", "16l", 0.1785, 0.6785, 0.1491], ["In", "8h", 0.3838, 0.8838, 0], ["Ge", "4a", 0, 0, 0.25]], "relaxed_in": "r²SCAN", "starting_structure": "a guess, made by putting other elements into a known structure and scaling its cell"}, "ground_state": {"method": "r²SCAN", "program": "dft", "energy_above_hull_meV_per_atom": 84}, "notes_on_the_results": {"notes": ["By their coarse meshes of k-points, the list's energies can be several meV off.", "In a separate calculation of its elastic constants at 0 K, a strain lowered the structure's energy, so it came out mechanically unstable. These values are for it undistorted.", "The magnetic order is undecided, since the lowest states are too close to rank with confidence. One of them has a net moment of 0.5 μB per formula unit, and the values are for another. DFT often gives a metal weak moments that the real one lacks, so this one's may not be real.", "This is the lowest state found from seven collinear starts. The list's distances and energies, per magnetic atom, are from rougher runs with fewer k-points, on the structure relaxed from parallel spins. With the two compared states relaxed and with the full k-points, the best other state lies 10.5 meV per magnetic atom higher. Most of the moment lies outside the spheres of the atoms that count as magnetic, so these energies aren't couplings between those atoms' spins. The atoms that count as magnetic here are 4/5 of the Sr and all of the In."]}}